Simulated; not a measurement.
{"series": "Adsorption of the compounds SiX4 on bare wurtzite ZnO(10-10)", "what_changes": "the ligands", "about": "These values are gathered from the members' own records, and the series may have further members that aren't given here. A pair of members is compared in the methods that have both. The methods disagree on it if two put it in opposite orders, each by more than any stated margin, and it's otherwise too close to tell if one is within that margin. Signs are counted likewise. A percentage is null where the mean size is within the margin. Agreement between methods doesn't show that they're right.", "quantities": [{"quantity": "adsorption energy, in eV", "methods_and_checks": ["Plane-wave PAW DFT, with one adsorbate in a periodic slab's cell. A learned potential proposed the poses, r²SCAN+rVV10 relaxed the best, and the other functionals took its lowest structure, which they relaxed again on metals and left as it was elsewhere, so another form may be lower in them. Each value is for the lowest structure found in which the adsorbate stays whole, counted from the clean slab and the free adsorbate, and is negative for binding. A member that reacted in every start, or in effect in its lowest structure, is missing. Reactions weren't searched for and no barrier was calculated, so a member with no remark on a lower product may be only metastable too. Members can also differ in their cell, as each one's coverage shows, and unlike surfaces in their slab's thickness and in how fully they're ended."], "members": [{"member": "SiH4", "note": "0.7 per nm²; H partly bonded to the surface's Zn at 1.88 Å; the search also met a lower product of a reaction, at -1.67 eV in r²SCAN+rVV10; its class is unchecked against measurements", "r²SCAN+rVV10": -0.53, "rev-vdW-DF2": -0.44, "RPBE-D3": -0.53, "HSE06-D3": -0.56, "ωB97M-V": -0.5}, {"member": "SiF4", "note": "0.7 per nm²; Si bonded to the surface's O at 1.68 Å; its class is unchecked against measurements", "r²SCAN+rVV10": -1.9, "rev-vdW-DF2": -1.5, "RPBE-D3": -1.46, "HSE06-D3": -1.91, "ωB97M-V": -1.99}, {"member": "SiCl4", "note": "0.7 per nm²; Cl partly bonded to the surface's Zn at 2.69 Å; the search also met a lower product of a reaction, at -2.75 eV in r²SCAN+rVV10; its class is unchecked against measurements", "r²SCAN+rVV10": -0.72, "rev-vdW-DF2": -0.54, "RPBE-D3": -0.52, "HSE06-D3": -0.78, "ωB97M-V": -0.7}, {"member": "Si(OEt)4", "note": "0.5 per nm²; Si bonded to the surface's O at 1.70 Å; its class is unchecked against measurements", "r²SCAN+rVV10": -2.91, "rev-vdW-DF2": -2.35, "RPBE-D3": -2.62, "HSE06-D3": -2.9, "ωB97M-V": -2.99}], "agreement": {"margin": 0.05, "all methods": {"on_each_member's_sign": {"agree": 4, "disagree": 0}, "on_each_pair's_order": {"agree": 5, "disagree": 0, "too_close_to_tell": 1}}, "rev-vdW-DF2 against r²SCAN+rVV10": {"on_each_member's_sign": {"agree": 4, "disagree": 0}, "on_each_pair's_order": {"agree": 6, "disagree": 0}, "mean_difference": 0.307, "mean_absolute_difference_as_percent_of_the_mean_size": 20.3, "mean_absolute_difference_in_changes_between_members_as_percent_of_their_mean_size": 19.6}, "RPBE-D3 against r²SCAN+rVV10": {"on_each_member's_sign": {"agree": 4, "disagree": 0}, "on_each_pair's_order": {"agree": 5, "disagree": 0, "too_close_to_tell": 1}, "mean_difference": 0.232, "mean_absolute_difference_as_percent_of_the_mean_size": 15.3, "mean_absolute_difference_in_changes_between_members_as_percent_of_their_mean_size": 16.9}, "HSE06-D3 against r²SCAN+rVV10": {"on_each_member's_sign": {"agree": 4, "disagree": 0}, "on_each_pair's_order": {"agree": 6, "disagree": 0}, "mean_difference": -0.0225, "mean_absolute_difference_as_percent_of_the_mean_size": 1.8, "mean_absolute_difference_in_changes_between_members_as_percent_of_their_mean_size": 2.8}, "ωB97M-V against r²SCAN+rVV10": {"on_each_member's_sign": {"agree": 4, "disagree": 0}, "on_each_pair's_order": {"agree": 6, "disagree": 0}, "mean_difference": -0.03, "mean_absolute_difference_as_percent_of_the_mean_size": 3.6, "mean_absolute_difference_in_changes_between_members_as_percent_of_their_mean_size": 5.5}}}]}